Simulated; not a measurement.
{"material": "amorphous Si₇₉Mg₂₁ oxynitride with 8% N", "family": "silicate, aluminate and oxynitride glasses", "design": {"Al": 0, "Mg": 21, "Sr": 0, "La": 0, "Y": 0, "Sc": 0, "Ta": 0, "Ti": 0, "nitrogen": 8}, "nominal_atomic_percent": {"Si": 29.03, "Mg": 7.72, "O": 58.19, "N": 5.06}, "method": "One small cell of this glass, which a learned potential quenched from the melt. r²SCAN in the DFT code relaxed the atoms without spin, in a cell whose volume the potential had set, and HSE06 was run on the result. A gap lies between a cell's highest filled and lowest empty levels at Γ, so tail and defect states count. The formation energy is from the elements' crystals and O₂ and N₂ molecules, with no correction. The quench is many orders of magnitude faster than any real melt's, and the glass has no hydrogen or pores, so a deposited film may be denser or lighter. This composition may crystallise, unmix or lose nitrogen when it is really melted.", "check_against_measurements": "None of these values has been checked against measurements.", "atoms_in_the_cell": {"Mg": 6, "N": 4, "O": 46, "Si": 23}, "shows_crystalline_order": false, "formation_energy_ev_per_atom": -2.712, "r2scan_gap_ev": 4.176, "hse06_gap_ev": 5.241, "relaxation": {"converged": true, "steps": 9, "energy_change_ev": -0.254, "largest_force_left_ev_per_angstrom": 0.036}, "structure_from_the_learned_potential": {"cubic_cell_side_angstrom": 10.276, "positions_angstrom": {"Mg": [[2.665, 7.228, 7.446], [5.538, 4.854, 6.726], [7.511, 3.343, 5.089], [9.308, 2.176, 2.971], [8.821, 4.173, 8.104], [10.047, 5.013, 1.031]], "N": [[5.203, 0.118, 6.934], [9.106, 1.829, 5.041], [0.865, 1.923, 7.193], [1.347, 5.373, 4.612]], "O": [[2.089, 7.575, 5.633], [7.66, 3.234, 3.046], [9.753, 4.145, 6.11], [7.272, 7.5, 3.904], [3.322, 1.111, 8.662], [3.722, 5.643, 1.115], [5.528, 8.01, 1.904], [9.329, 8.078, 2.328], [3.439, 2.198, 6.382], [1.53, 9.145, 2.887], [6.825, 4.369, 0.727], [10.015, 0.991, 9.576], [0.089, 4.508, 9.399], [8.557, 2.339, 7.915], [9.223, 6.677, 5.643], [5.937, 6.856, 9.966], [10.052, 8.745, 10.272], [7.198, 5.128, 8.51], [7.028, 5.314, 5.53], [1.108, 6.304, 1.299], [7.316, 10.151, 5.432], [3.869, 0.097, 2.282], [2.865, 3.937, 2.91], [1.279, 2.726, 4.599], [5.211, 8.767, 4.66], [2.465, 3.679, 8.407], [0.961, 5.781, 7.304], [6.832, 7.836, 6.477], [4.923, 1.363, 4.389], [7.51, 8.792, 0.422], [3.702, 6.359, 3.655], [5.409, 4.573, 2.868], [3.34, 8.762, 8.158], [5.207, 9.536, 9.729], [8.484, 6.367, 0.401], [3.017, 8.143, 0.894], [2.346, 6.186, 9.283], [5.587, 2.142, 1.889], [9.363, 10.226, 7.084], [0.179, 3.762, 2.516], [3.775, 5.725, 6.274], [6.453, 10.106, 2.87], [5.923, 2.913, 6.234], [1.801, 0.138, 0.661], [9.849, 0.341, 1.962], [9.725, 9.553, 4.498]], "Si": [[0.229, 10.265, 0.422], [5.929, 8.364, 0.337], [7.04, 5.66, 10.009], [6.084, 9.245, 5.987], [2.636, 9.492, 1.722], [3.932, 5.135, 2.623], [2.51, 2.17, 7.708], [1.455, 4.931, 8.65], [9.722, 1.27, 8.004], [6.135, 8.538, 3.316], [7.584, 6.814, 5.376], [8.878, 0.221, 5.538], [0.201, 5.661, 5.828], [8.845, 7.961, 0.777], [2.821, 6.302, 5.029], [4.25, 10.003, 8.397], [2.502, 6.617, 0.635], [5.187, 0.885, 2.86], [4.929, 1.642, 6.007], [6.401, 3.556, 2.095], [1.396, 4.007, 3.581], [0.152, 2.602, 5.762], [10.196, 9.281, 3.003]]}}, "structure_relaxed_by_dft": {"cubic_cell_side_angstrom": 10.276, "positions_angstrom": {"Mg": [[2.629, 7.27, 7.357], [5.185, 4.695, 6.145], [7.629, 3.346, 5.223], [9.25, 2.153, 2.982], [8.918, 4.088, 8.205], [10.113, 5.03, 1.032]], "N": [[5.191, 0.111, 6.925], [9.156, 1.778, 5.056], [0.883, 1.924, 7.214], [1.206, 5.446, 4.55]], "O": [[2.007, 7.714, 5.578], [7.6, 3.232, 3.171], [9.687, 4.108, 6.087], [7.256, 7.512, 3.924], [3.329, 1.086, 8.65], [3.79, 5.638, 1.058], [5.555, 8.038, 1.91], [9.383, 8.074, 2.395], [3.481, 2.257, 6.389], [1.59, 9.114, 2.858], [6.822, 4.44, 0.895], [10.044, 0.98, 9.585], [0.179, 4.469, 9.43], [8.562, 2.286, 7.901], [9.131, 6.654, 5.706], [6.034, 6.879, 9.99], [10.101, 8.737, 0.052], [7.463, 5.129, 8.692], [6.926, 5.301, 5.5], [1.208, 6.264, 1.314], [7.357, 10.086, 5.433], [3.917, 0.065, 2.224], [2.769, 4.013, 2.86], [1.299, 2.796, 4.624], [5.202, 8.799, 4.642], [2.506, 3.692, 8.36], [0.921, 5.752, 7.281], [6.744, 7.814, 6.487], [4.845, 1.299, 4.371], [7.57, 8.813, 0.483], [3.539, 6.444, 3.558], [5.309, 4.58, 3.005], [3.353, 8.737, 8.172], [5.256, 9.535, 9.716], [8.557, 6.378, 0.544], [3.044, 8.137, 0.844], [2.369, 6.196, 9.232], [5.559, 2.186, 1.931], [9.4, 10.186, 7.105], [0.104, 3.741, 2.517], [3.594, 5.77, 6.113], [6.482, 10.142, 2.865], [5.937, 2.854, 6.115], [1.846, 0.145, 0.639], [9.895, 0.328, 1.987], [9.785, 9.527, 4.524]], "Si": [[0.266, 10.263, 0.435], [5.988, 8.385, 0.345], [7.122, 5.676, 10.119], [6.075, 9.24, 5.98], [2.673, 9.476, 1.679], [3.865, 5.183, 2.601], [2.539, 2.169, 7.707], [1.489, 4.933, 8.621], [9.737, 1.24, 8.009], [6.148, 8.575, 3.324], [7.504, 6.799, 5.407], [8.917, 0.175, 5.561], [0.112, 5.636, 5.831], [8.896, 7.972, 0.85], [2.639, 6.427, 4.924], [4.261, 9.982, 8.396], [2.556, 6.605, 0.581], [5.187, 0.884, 2.849], [4.919, 1.597, 5.975], [6.351, 3.6, 2.225], [1.32, 4.045, 3.566], [0.187, 2.579, 5.772], [10.269, 9.271, 3.037]]}}, "run_times": ["a learned potential's quench at 7 K/ps in LAMMPS, 4 melts to a run, 4 runs (400 atoms): 4,902 to 4,973 s each on 4 vCPUs (AMD EPYC).", "a learned potential's quench of 6 small cells in LAMMPS (79 atoms): 225 s on 4 vCPUs (AMD EPYC).", "r²SCAN relaxation, 6 runs (79 atoms): 14 to 69 s each on 16 vCPUs (AMD EPYC, Intel Xeon).", "r²SCAN single point, 6 runs (79 atoms): 6 to 14 s each on 16 vCPUs (AMD EPYC, Intel Xeon).", "HSE06 single point, 6 runs (79 atoms): 14 to 55 s each on 16 vCPUs (AMD EPYC, Intel Xeon)."]}